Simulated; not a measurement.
{"series": "Local modes of S_O in bixbyite In₂O₃, by charge", "what_changes": "the charge", "about": "These values are gathered from the members' own records, and the series may have further members that aren't given here. A pair of members is compared in the methods that have both. The methods disagree on it if two put it in opposite orders, each by more than any stated margin, and it's otherwise too close to tell if one is within that margin. Signs are counted likewise. A percentage is null where the mean size is within the margin. Agreement between methods doesn't show that they're right.", "quantities": [{"quantity": "the harmonic wavenumber of the highest local vibrational mode of the defect's light atoms and their neighbours, in cm⁻¹", "methods_and_checks": ["Plane-wave PAW DFT in VASP, by finite displacements, in cells of 64 to 224 sites. Each method relaxes the defect itself, on one fixed lattice. A mode counts as local only outside the host's phonon bands, so a defect with none may still vibrate faster than one whose mode lies in a gap between them. Another method's value is for the mode that is highest in r²SCAN, though it may not be that method's own highest. It's r²SCAN's value times their ratio, which may be from a smaller cell or fewer k-points. A small v is a vacancy. For modes of heavier atoms, r²SCAN passed a check against 45 measured lines in semiconductors, with none in an oxide. It found no mode for one. Its harmonic values of the rest were 2.0% off on average and 9% at worst, and its changes between defects in one host were 8% off, with the right sign in 269 of the 270 that were over 3%. HSE06 was about 2% off, and PBEsol and RPBE 3 to 4% too low."], "members": [{"member": "0", "note": "In r²SCAN it lies in the gap between the host's phonon bands, from 259 to 290 cm⁻¹, but so near them that the longest longitudinal optical waves, which the cell lacks, may reach it. The light atom with the largest share is S (25%), which is nearest to In at 2.35 Å and In at 2.42 Å.", "r²SCAN": 274.0, "HSE06": 272.0, "PBEsol": 266.0, "RPBE": 273.0}, {"member": "+2", "note": "In r²SCAN it lies 19% above the host's phonon bands. The light atom with the largest share is S (29%), which is nearest to O at 1.68 Å and In at 2.37 Å.", "r²SCAN": 749.0, "HSE06": 805.0, "PBEsol": 734.0, "RPBE": 719.0}], "agreement": {"margin": 10.0, "all methods": {"on_each_member's_sign": {"agree": 2, "disagree": 0}, "on_each_pair's_order": {"agree": 1, "disagree": 0}}, "HSE06 against r²SCAN": {"on_each_member's_sign": {"agree": 2, "disagree": 0}, "on_each_pair's_order": {"agree": 1, "disagree": 0}, "mean_difference": 27.0, "mean_absolute_difference_as_percent_of_the_mean_size": 5.7, "mean_absolute_difference_in_changes_between_members_as_percent_of_their_mean_size": 12.2}, "PBEsol against r²SCAN": {"on_each_member's_sign": {"agree": 2, "disagree": 0}, "on_each_pair's_order": {"agree": 1, "disagree": 0}, "mean_difference": -11.5, "mean_absolute_difference_as_percent_of_the_mean_size": 2.2, "mean_absolute_difference_in_changes_between_members_as_percent_of_their_mean_size": 1.5}, "RPBE against r²SCAN": {"on_each_member's_sign": {"agree": 2, "disagree": 0}, "on_each_pair's_order": {"agree": 1, "disagree": 0}, "mean_difference": -15.5, "mean_absolute_difference_as_percent_of_the_mean_size": 3.0, "mean_absolute_difference_in_changes_between_members_as_percent_of_their_mean_size": 6.1}}}]}